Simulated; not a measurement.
{"property": "nucleation of a metal on a surface: a small cluster", "metal": "Ti", "atoms": 3, "substrate": "monolayer 1T-PtSe₂", "series": ["Ti clusters on monolayer 1T-PtSe₂, by the number of atoms", "Clusters of 3 atoms on monolayer 1T-PtSe₂, by the metal", "Clusters of 3 Ti atoms, by the substrate"], "slab": "It's one free-standing layer. Its cell has 48 atoms.", "method": "Plane-wave PAW DFT, with a dipole correction, a 2×2 k-mesh and 0.03 eV of Gaussian smearing, from which the energies are extrapolated to none. r²SCAN+rVV10 (cutoff 570 eV) chose the structures. PBEsol (420 eV) and rev-vdW-DF2 (420 eV) relaxed those again wherever they give a value, with no wider search. Each of these has its own lattice constant. In the DFT code each final energy had a search for lower electronic states with collinear spins, which doesn't try every magnetic order. There is no spin–orbit, zero-point or thermal term, and no vibrations were calculated. The free atom is in each method's lowest state, which needn't be the real atom's.", "search": "The learned potentials PET-MAD-S v1.6.0 and PET-OMat-S v1.0.0 (with D3) and a third one relaxed 530 random, grown and altered starts, and any that split or came within 4.3 Å of its periodic image was dropped. r²SCAN+rVV10 at 450 eV on a 1×1 k-mesh shifted off Γ began to relax 9 of their low structures, and went on with 1, of which 1 had the full settings. A potential also chose some of the relaxations' steps, but every structure here ends on DFT's own forces (at most 0.06 eV/Å, or 0.08 in the other relaxed methods).", "definitions": "On the learned potentials most of this metal's clusters break bonds of this surface, so flat and heaped ones aren't compared. The energies are of the lowest structure that was met by relaxing clusters onto the surface, and include any reaction, so the binding against free atoms is only a lower bound. A positive binding is a gain.", "known_errors": "This method missed our own marks against measurements. In r²SCAN+rVV10, dimers' binding on metals had a median error of 47% (0.09 eV; always guessing the measured median gives 34%), too strong in 6 of 14, with the right sign in 10 of 11 changes over 0.1 eV. Lone atoms' binding, nearly all on metals, had a median error of 26% (0.53 eV; always guessing the measured median gives 15%), too strong in 21 of 26, with the right sign in 48 of 62 changes over 0.1 eV. Whether the flat cluster of six is the lower gave the observed wetting in 50 of 59 pairs, and wrongly said 'wets' in 9 and 'does not wet' in 0, while guessing that metals alone are wetted gets 50. No nitride, silica or passivated face was among these. A search of twice the effort from another seed, on 5 random pairs of this sort, ended over 0.1 eV lower for 3 of 10 structures and as much higher for 1 (by at most 0.6 eV, or 4% of that one's binding against free atoms).", "doubts": ["Some of these results are doubtful; see the notes after them."], "energies_eV": {"binding per atom, against lone adatoms": {"r²SCAN+rVV10": 0.65, "PBEsol": 0.76, "rev-vdW-DF2": 0.63}, "energy per atom over the bulk metal": {"r²SCAN+rVV10": -1.38, "PBEsol": -1.15, "rev-vdW-DF2": -1.26}, "binding per atom, against free atoms": {"r²SCAN+rVV10": 6.26, "PBEsol": 6.97, "rev-vdW-DF2": 6.64}}, "agreement_on_the_sign": {"binding per atom, against lone adatoms": "all 3 methods agree"}, "structures_in_r²SCAN+rVV10": {"surface_cell_ang": [[14.74, 0.0], [7.37, 12.76]], "lowest": {"shape": "planar", "distances_between_neighbours_ang": [2.96, 2.96], "each_atom's_nearest_in_the_slab_ang": ["Se 2.41, Se 2.51, Se 2.53, Se 2.62, Se 2.69, Pt 2.72", "Pt 2.55, Se 2.57, Se 2.57, Pt 2.63, Pt 2.63, Se 2.73", "Se 2.41, Se 2.51, Se 2.53, Se 2.61, Se 2.68, Pt 2.71"], "heights_over_the_clean_slab's_highest_atom_but_H_ang": [-0.84, -1.35, -0.85], "slab_bonds_parted": {"Pt–Se": 8}, "largest_move_of_a_slab_atom_but_H_ang": 2.05, "bader_charge_e": 4.81, "atoms'_Hirshfeld_moments_muB": [0.3, 0.8, 0.3], "moment_of_the_cell_muB": 2.0, "highest_filled_and_lowest_empty_level_on_the_mesh_from_the_vacuum_eV": [-4.86, -4.71], "binding_within_the_cluster_lifted_off_and_frozen_eV": 2.22, "binding_of_that_frozen_cluster_to_the_slab_eV": 16.56, "distance_to_its_periodic_image_ang": 9.9, "atoms_from_its_middle_ang": ["Ti -2.42 0.54 0.17", "Ti 0.00 -1.09 -0.34", "Ti 2.41 0.55 0.17"], "nearest_slab_atoms_ang": ["Se -4.01 1.62 1.62", "Se 4.01 1.63 1.62", "Se -1.94 -1.67 1.25", "Se 1.95 -1.67 1.24", "Se -3.77 -0.66 -1.60", "Se 3.77 -0.67 -1.59", "Pt 0.00 -3.37 -1.49", "Se 1.85 2.41 -1.58", "Se -1.85 2.40 -1.58", "Pt -1.36 0.05 -2.29", "Pt 1.36 0.05 -2.29", "Se 0.00 1.21 1.14", "Se 0.00 -1.68 -3.35", "Pt -5.55 0.41 0.00", "Pt 5.55 0.41 0.00", "Pt 3.70 3.50 -0.07", "Pt -3.70 3.50 -0.07"]}}, "lone_adatom": {"binding_against_the_free_atom_eV": {"r²SCAN+rVV10": 5.61, "PBEsol": 6.21, "rev-vdW-DF2": 6.01}, "in_r²SCAN+rVV10": {"each_atom's_nearest_in_the_slab_ang": ["Pt 2.38, Se 2.45, Se 2.45, Se 2.51, Se 2.64"], "heights_over_the_clean_slab's_highest_atom_but_H_ang": [-0.98], "slab_bonds_parted": {"Pt–Se": 3}, "largest_move_of_a_slab_atom_but_H_ang": 1.91, "bader_charge_e": 1.71, "atoms'_Hirshfeld_moments_muB": [0.0], "moment_of_the_cell_muB": 0.0, "highest_filled_and_lowest_empty_level_on_the_mesh_from_the_vacuum_eV": [-5.43, -4.71]}}, "free_atom's_unpaired_electrons": {"r²SCAN+rVV10": 4.0, "PBEsol": 4.0, "rev-vdW-DF2": 3.5, "HSE06+D3(BJ)": 2.0}, "bulk_metal_cohesive_energy_eV": {"r²SCAN+rVV10": 4.88, "PBEsol": 5.82, "rev-vdW-DF2": 5.38}, "clean_slab_in_r²SCAN+rVV10": {"band_edges_from_the_vacuum_on_a_3x3_mesh_through_Gamma_eV": [-5.95, -4.36]}, "other_runs": "Those of the lone adatom, the clean slab and the other references are in this pair's record of two atoms, and each smaller cluster's in its own.", "notes_on_the_results": {"doubts": ["The lone adatom lies 1.0 Å below the slab's highest atom but H, and so in the surface or a hollow of it.", "An atom of the lowest cluster of 2 lies 0.9 Å below the slab's highest atom but H, and so in the surface or a hollow of it.", "An atom of the lowest cluster lies 1.4 Å below the slab's highest atom but H, and so in the surface or a hollow of it.", "On the learned potentials, bonds of the slab parted under 75% of the clusters of four that were let down on it. Such structures are many, so a lower one may well have been missed, for the lone adatom too."]}, "run_times": ["relaxations with a learned potential, and not DFT, 2 runs (51 atoms): 8 to 21 s each on one shared H100.", "search for a cluster's structures on the learned potential PET-MAD-S v1.6.0 (51 atoms): 737 s on 8 vCPUs (AMD EPYC).", "search for a cluster's structures on the learned potential PET-OMat-S v1.0.0 (51 atoms): 404 s on 8 vCPUs (Intel Xeon).", "r²SCAN+rVV10 points of a first look at a cluster, in the DFT code, 6 runs (51 atoms): 109 to 369 s each on 8 vCPUs (AMD EPYC, AMD EPYC 9755, Intel Xeon).", "r²SCAN+rVV10 points of a first look at a cluster (first steps chosen on PET-MAD-S v1.6.0, corrected to them), in the DFT code (51 atoms): 178 s on 8 vCPUs (AMD EPYC).", "r²SCAN+rVV10 points of a first look at a cluster (first steps chosen on PET-OMat-S v1.0.0, corrected to them), in the DFT code, 2 runs (51 atoms): 142 to 233 s each on 8 vCPUs (AMD EPYC 9755).", "r²SCAN+rVV10 points that relax a cluster (first steps chosen on PET-OMat-S v1.0.0, corrected to them), in the DFT code (51 atoms): 93 s on 8 vCPUs (AMD EPYC).", "r²SCAN+rVV10 points that relax a cluster, with the search for lower states (first steps chosen on PET-OMat-S v1.0.0, corrected to them), in the DFT code (51 atoms): 902 s on 16 vCPUs (Intel Xeon).", "PBEsol points that relax a cluster, with the search for lower states (first steps chosen on PET-OMat-S v1.0.0, corrected to them), in the DFT code (51 atoms): 486 s on 16 vCPUs (Intel Xeon).", "rev-vdW-DF2 points that relax a cluster, with the search for lower states (first steps chosen on PET-OMat-S v1.0.0, corrected to them), in the DFT code (51 atoms): 358 s on 16 vCPUs (AMD EPYC).", "r²SCAN+rVV10 single points of a cluster lifted off its slab, with the search for lower states, in the DFT code (3 atoms): 1,092 s on 8 vCPUs (AMD EPYC 9755)."]}